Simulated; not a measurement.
{"series": "Slip in wurtzite CdS", "what_changes": "the fault or slip", "about": "These values are gathered from the members' own records, and the series may have further members that aren't given here. A pair of members is compared in the methods that have both. The methods disagree on it if two put it in opposite orders, each by more than any stated margin, and it's otherwise too close to tell if one is within that margin. Signs are counted likewise. A percentage is null where the mean size is within the margin. Agreement between methods doesn't show that they're right.", "quantities": [{"quantity": "the highest energy on the straight path, in mJ/m²", "methods_and_checks": ["r²SCAN relaxed a member in the DFT code, with plane waves and PAW, and any other functional is a single point on that structure, scaled to its own volume but for HSE06 and TASK. The energy of slip hasn't been checked against measurements."], "members": [{"member": "slip by 1/3[-1 -1 2 3] on (1 1 -2 2)", "r2SCAN": 957.0, "HSE06": 923.0, "PBEsol": 959.0, "LDA": 1067.0}, {"member": "slip by 1/3[-1 2 -1 0] on (1 0 -1 0)", "r2SCAN": 566.0, "HSE06": 612.0, "PBEsol": 561.0, "LDA": 585.0}, {"member": "slip by 1/3[-1 2 -1 0] on (1 0 -1 0), between its closer planes", "r2SCAN": 983.0, "HSE06": 925.0, "PBEsol": 986.0, "LDA": 1099.0}, {"member": "slip by 1/3[1 -1 0 0] on (0 0 0 1), in the glide set", "r2SCAN": 626.0, "HSE06": 603.0, "PBEsol": 640.0, "LDA": 708.0}, {"member": "slip by 1/3[2 -1 -1 0] on (0 0 0 1), in the shuffle set", "r2SCAN": 560.0, "HSE06": 610.0, "PBEsol": 547.0, "LDA": 566.0}, {"member": "slip by [0 0 0 1] on (1 0 -1 0)", "note": "A relaxation ended before it had converged. On the straight path the crystal came apart at 0.38, 0.44 and 0.50 of the vector, so the energy there is that of two constrained faces, and no barrier to slip.", "r2SCAN": 1200.0, "HSE06": 1088.0, "PBEsol": 1155.0, "LDA": 1347.0}], "agreement": {"margin": 5.0, "all methods": {"on_each_member's_sign": {"agree": 6, "disagree": 0}, "on_each_pair's_order": {"agree": 11, "disagree": 2, "too_close_to_tell": 2}}, "HSE06 against r2SCAN": {"on_each_member's_sign": {"agree": 6, "disagree": 0}, "on_each_pair's_order": {"agree": 11, "disagree": 2, "too_close_to_tell": 2}, "mean_difference": -21.8, "mean_absolute_difference_as_percent_of_the_mean_size": 6.6, "mean_absolute_difference_in_changes_between_members_as_percent_of_their_mean_size": 23.7}, "PBEsol against r2SCAN": {"on_each_member's_sign": {"agree": 6, "disagree": 0}, "on_each_pair's_order": {"agree": 15, "disagree": 0}, "mean_difference": -7.33, "mean_absolute_difference_as_percent_of_the_mean_size": 1.7, "mean_absolute_difference_in_changes_between_members_as_percent_of_their_mean_size": 7.3}, "LDA against r2SCAN": {"on_each_member's_sign": {"agree": 6, "disagree": 0}, "on_each_pair's_order": {"agree": 15, "disagree": 0}, "mean_difference": 80.0, "mean_absolute_difference_as_percent_of_the_mean_size": 9.8, "mean_absolute_difference_in_changes_between_members_as_percent_of_their_mean_size": 21.4}}}, {"quantity": "the highest energy on the path that relaxes sideways, in mJ/m²", "methods_and_checks": ["r²SCAN relaxed a member in the DFT code, with plane waves and PAW, and any other functional is a single point on that structure, scaled to its own volume but for HSE06 and TASK. The energy of slip hasn't been checked against measurements."], "members": [{"member": "slip by 1/3[-1 -1 2 3] on (1 1 -2 2)", "r2SCAN": 892.0, "HSE06": 857.0, "PBEsol": 890.0, "LDA": 997.0}, {"member": "slip by 1/3[-1 2 -1 0] on (1 0 -1 0)", "r2SCAN": 552.0, "HSE06": 588.0, "PBEsol": 548.0, "LDA": 577.0}, {"member": "slip by 1/3[-1 2 -1 0] on (1 0 -1 0), between its closer planes", "r2SCAN": 919.0, "HSE06": 853.0, "PBEsol": 921.0, "LDA": 1035.0}, {"member": "slip by 1/3[2 -1 -1 0] on (0 0 0 1), in the shuffle set", "r2SCAN": 487.0, "HSE06": 555.0, "PBEsol": 475.0, "LDA": 481.0}], "agreement": {"margin": 5.0, "all methods": {"on_each_member's_sign": {"agree": 4, "disagree": 0}, "on_each_pair's_order": {"agree": 5, "disagree": 0, "too_close_to_tell": 1}}, "HSE06 against r2SCAN": {"on_each_member's_sign": {"agree": 4, "disagree": 0}, "on_each_pair's_order": {"agree": 5, "disagree": 0, "too_close_to_tell": 1}, "mean_difference": 0.75, "mean_absolute_difference_as_percent_of_the_mean_size": 7.2, "mean_absolute_difference_in_changes_between_members_as_percent_of_their_mean_size": 28.9}, "PBEsol against r2SCAN": {"on_each_member's_sign": {"agree": 4, "disagree": 0}, "on_each_pair's_order": {"agree": 6, "disagree": 0}, "mean_difference": -4.0, "mean_absolute_difference_as_percent_of_the_mean_size": 0.7, "mean_absolute_difference_in_changes_between_members_as_percent_of_their_mean_size": 2.7}, "LDA against r2SCAN": {"on_each_member's_sign": {"agree": 4, "disagree": 0}, "on_each_pair's_order": {"agree": 6, "disagree": 0}, "mean_difference": 60.0, "mean_absolute_difference_as_percent_of_the_mean_size": 8.8, "mean_absolute_difference_in_changes_between_members_as_percent_of_their_mean_size": 27.3}}}]}